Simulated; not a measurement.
{"series": "Adsorption of aldehydes and ketones on hydroxylated monoclinic HfO₂(-111), with 2.3 terminal OH and 2.3 bridging OH per nm²", "what_changes": "the groups on the carbonyl", "about": "These values are gathered from the members' own records, and the series may have further members that aren't given here. A pair of members is compared in the methods that have both. The methods disagree on it if two put it in opposite orders, each by more than any stated margin, and it's otherwise too close to tell if one is within that margin. Signs are counted likewise. A percentage is null where the mean size is within the margin. Agreement between methods doesn't show that they're right.", "quantities": [{"quantity": "adsorption energy, in eV", "methods_and_checks": ["Plane-wave PAW DFT, with one adsorbate in a periodic slab's cell. A learned potential proposed the poses, r²SCAN+rVV10 relaxed the best, and the other functionals took its lowest structure, which they relaxed again on metals and left as it was elsewhere, so another form may be lower in them. Each value is for the lowest structure found in which the adsorbate stays whole, counted from the clean slab and the free adsorbate, and is negative for binding. A member that reacted in every start, or in effect in its lowest structure, is missing. Reactions weren't searched for and no barrier was calculated, so a member with no remark on a lower product may be only metastable too. Members can also differ in their cell, as each one's coverage shows, and unlike surfaces in their slab's thickness and in how fully they're ended."], "members": [{"member": "HCHO", "note": "0.8 per nm²; O bonded to the surface's Hf at 2.03 Å, with 1 Hf–O bond of the slab opened; its class is unchecked against measurements", "r²SCAN+rVV10": -1.53, "rev-vdW-DF2": -1.27, "RPBE-D3": -1.03, "HSE06-D3": -1.52, "ωB97M-V": -1.47}, {"member": "MeCHO", "note": "0.8 per nm²; O bonded to the surface's Hf at 2.02 Å, with 1 Hf–O bond of the slab opened; its class is unchecked against measurements", "r²SCAN+rVV10": -1.46, "rev-vdW-DF2": -1.18, "RPBE-D3": -0.94, "HSE06-D3": -1.46, "ωB97M-V": -1.47}, {"member": "acetone", "note": "0.8 per nm²; O bonded to the surface's Hf at 2.04 Å, with 1 Hf–O bond of the slab opened; its class is unchecked against measurements", "r²SCAN+rVV10": -1.34, "rev-vdW-DF2": -1.1, "RPBE-D3": -0.83, "HSE06-D3": -1.3, "ωB97M-V": -1.36}, {"member": "butanal", "note": "0.8 per nm²; O bonded to the surface's Hf at 2.02 Å, with 1 Hf–O bond of the slab opened; its class is unchecked against measurements", "r²SCAN+rVV10": -1.55, "rev-vdW-DF2": -1.26, "RPBE-D3": -1.03, "HSE06-D3": -1.58, "ωB97M-V": -1.57}, {"member": "benzaldehyde", "note": "0.8 per nm²; O bonded to the surface's Hf at 2.28 Å; its class is unchecked against measurements", "r²SCAN+rVV10": -1.47, "rev-vdW-DF2": -1.2, "RPBE-D3": -1.12, "HSE06-D3": -1.48, "ωB97M-V": -1.49}], "agreement": {"margin": 0.05, "all methods": {"on_each_member's_sign": {"agree": 5, "disagree": 0}, "on_each_pair's_order": {"agree": 5, "disagree": 2, "too_close_to_tell": 3}}, "rev-vdW-DF2 against r²SCAN+rVV10": {"on_each_member's_sign": {"agree": 5, "disagree": 0}, "on_each_pair's_order": {"agree": 8, "disagree": 0, "too_close_to_tell": 2}, "mean_difference": 0.268, "mean_absolute_difference_as_percent_of_the_mean_size": 18.2, "mean_absolute_difference_in_changes_between_members_as_percent_of_their_mean_size": 24.5}, "RPBE-D3 against r²SCAN+rVV10": {"on_each_member's_sign": {"agree": 5, "disagree": 0}, "on_each_pair's_order": {"agree": 6, "disagree": 2, "too_close_to_tell": 2}, "mean_difference": 0.48, "mean_absolute_difference_as_percent_of_the_mean_size": 32.7, "mean_absolute_difference_in_changes_between_members_as_percent_of_their_mean_size": 73.5}, "HSE06-D3 against r²SCAN+rVV10": {"on_each_member's_sign": {"agree": 5, "disagree": 0}, "on_each_pair's_order": {"agree": 7, "disagree": 0, "too_close_to_tell": 3}, "mean_difference": 0.002, "mean_absolute_difference_as_percent_of_the_mean_size": 1.2, "mean_absolute_difference_in_changes_between_members_as_percent_of_their_mean_size": 32.7}, "ωB97M-V against r²SCAN+rVV10": {"on_each_member's_sign": {"agree": 5, "disagree": 0}, "on_each_pair's_order": {"agree": 6, "disagree": 0, "too_close_to_tell": 4}, "mean_difference": -0.002, "mean_absolute_difference_as_percent_of_the_mean_size": 1.8, "mean_absolute_difference_in_changes_between_members_as_percent_of_their_mean_size": 34.7}}}]}